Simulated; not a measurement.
{"formula": "Ba4SrBi3O12", "space_group": "C2/m", "property": "Bader charges", "method": {"name": "r²SCAN, with Bader's analysis of the density", "program": "our DFT code", "known_error": "In our tests on over 100 crystals, our DFT code's and VASP's mean charges of an element differed by 0.01 e in the median, and by about 0.3 e at most, in perchlorates, where our DFT code's match a calculation with all the electrons."}, "notes": ["Sites are numbered by element in the order of the structure's list, and are given only where an element's atoms differ by 0.05 e or more.", "A Bader charge is not an oxidation state: in a salt it's usually smaller, and in an alloy it also counts how the atoms share the space.", "Our own script averages the atoms' charges, and gives any maximum of the density on a bond between two like atoms of a non-metal or metalloid to those atoms.", "Electrons between the atoms, as in an electride, count as an atom's unless the density has a maximum there.", "The values leave out spin–orbit coupling."], "caution": "The crystal's structure or ground state is in some doubt; see the notes after the results.", "structure": {"cell": {"a": 10.691, "b": 6.12, "c": 10.652, "beta": 108.66}, "sites": [["Ba", "4i", 0.1294, 0, 0.3736], ["Ba", "4i", 0.3721, 0, 0.121], ["Sr", "2a", 0, 0, 0], ["Bi", "2d", 0, 0.5, 0.5], ["Bi", "4i", 0.2443, 0, 0.7469], ["O", "4i", 0.0918, 0, 0.824], ["O", "4i", 0.4009, 0, 0.6525], ["O", "8j", 0.1406, 0.2468, 0.6025], ["O", "8j", 0.1583, 0.2601, 0.1234]], "relaxed_in": "r²SCAN", "starting_structure": "a guess, made by putting other elements into another crystal's structure, and relaxing or resizing it with learned potentials"}, "values": {"mean_charges_e": {"Ba": 1.6, "Sr": 1.59, "Bi": 2.43, "O": -1.27}, "charges_of_unlike_sites_e": {"Bi1": 2.29, "Bi2": 2.5, "O1": -1.31, "O2": -1.24, "O3": -1.25, "O4": -1.3}, "mean_basin_volumes_Å3": {"Ba": 24.1, "Sr": 15.1, "Bi": 13.2, "O": 14.9}}, "ground_state": {"method": "r²SCAN", "program": "our DFT code", "energy_above_hull_meV_per_atom": 0, "magnetic_order": "none"}, "notes_on_the_results": {"notes": ["The remaining notes are on the crystal's structure and ground state.", "Learned potentials relaxed some other structures of this formula and put them higher, and DFT didn't calculate them, so one may still be lower.", "By the formula's charges, its Bi has a partly filled s shell, so in the real crystal those ions may split into two valences and open a gap. In our tests BaBiO₃, SrBiO₃ and BiO₂ were metals with one Bi site, but had gaps in lower forms with two."]}, "run_times": {"this_property": ["Our DFT code, r²SCAN single point with Bader charges (20 atoms, 256 k-points): 15 s on 16 vCPUs (AMD EPYC)."]}}